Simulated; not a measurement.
{"series": "Local modes of C_O–W_Hf in Hf₀.₅Zr₀.₅O₂ in hafnia's polar orthorhombic form, with Hf and Zr in alternate (001) planes, by charge", "what_changes": "the charge", "about": "These values are gathered from the members' own records, and the series may have further members that aren't given here. A pair of members is compared in the methods that have both. The methods disagree on it if two put it in opposite orders, each by more than any stated margin, and it's otherwise too close to tell if one is within that margin. Signs are counted likewise. A percentage is null where the mean size is within the margin. Agreement between methods doesn't show that they're right.", "quantities": [{"quantity": "the harmonic wavenumber of the highest local vibrational mode of the defect's light atoms and their neighbours, in cm⁻¹", "methods_and_checks": ["Plane-wave PAW DFT in VASP, by finite displacements, in cells of 64 to 224 sites. Each method relaxes the defect itself, on one fixed lattice. A mode counts as local only outside the host's phonon bands, so a defect with none may still vibrate faster than one whose mode lies in a gap between them. Another method's value is for the mode that is highest in r²SCAN, though it may not be that method's own highest. It's r²SCAN's value times their ratio, which may be from a smaller cell or fewer k-points. A small v is a vacancy. For modes of heavier atoms, r²SCAN passed a check against 45 measured lines in semiconductors, with none in an oxide. It found no mode for one. Its harmonic values of the rest were 2.0% off on average and 9% at worst, and its changes between defects in one host were 8% off, with the right sign in 269 of the 270 that were over 3%. HSE06 was about 2% off, and PBEsol and RPBE 3 to 4% too low."], "members": [{"member": "-2", "note": "In r²SCAN it lies 19% above the host's phonon bands. The light atom with the largest share is C (90%), which is nearest to W at 1.87 Å and Zr at 2.19 Å.", "r²SCAN": 935.0, "HSE06": 953.0, "PBEsol": 911.0, "RPBE": 916.0}, {"member": "-1", "note": "In r²SCAN it lies 31% above the host's phonon bands. The light atom with the largest share is C (93%), which is nearest to W at 1.80 Å and Zr at 2.14 Å.", "r²SCAN": 1031.0, "HSE06": 1062.0, "PBEsol": 1000.0, "RPBE": 1002.0}, {"member": "0", "note": "In r²SCAN it lies 37% above the host's phonon bands. The light atom with the largest share is C (93%), which is nearest to W at 1.78 Å and Hf at 2.27 Å.", "r²SCAN": 1078.0, "HSE06": 1103.0, "PBEsol": 1045.0, "RPBE": 1058.0}], "agreement": {"margin": 10.0, "all methods": {"on_each_member's_sign": {"agree": 3, "disagree": 0}, "on_each_pair's_order": {"agree": 3, "disagree": 0}}, "HSE06 against r²SCAN": {"on_each_member's_sign": {"agree": 3, "disagree": 0}, "on_each_pair's_order": {"agree": 3, "disagree": 0}, "mean_difference": 24.7, "mean_absolute_difference_as_percent_of_the_mean_size": 2.4, "mean_absolute_difference_in_changes_between_members_as_percent_of_their_mean_size": 9.1}, "PBEsol against r²SCAN": {"on_each_member's_sign": {"agree": 3, "disagree": 0}, "on_each_pair's_order": {"agree": 3, "disagree": 0}, "mean_difference": -29.3, "mean_absolute_difference_as_percent_of_the_mean_size": 2.9, "mean_absolute_difference_in_changes_between_members_as_percent_of_their_mean_size": 6.3}, "RPBE against r²SCAN": {"on_each_member's_sign": {"agree": 3, "disagree": 0}, "on_each_pair's_order": {"agree": 3, "disagree": 0}, "mean_difference": -22.7, "mean_absolute_difference_as_percent_of_the_mean_size": 2.2, "mean_absolute_difference_in_changes_between_members_as_percent_of_their_mean_size": 7.0}}}]}